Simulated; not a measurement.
{"formula": "Sm5As2O10Cl", "space_group": "C2/m", "property": "band gap", "method": {"name": "HSE06, without phonons or spin–orbit coupling", "program": "our DFT code", "known_error": "In our tests on crystals other than halides to which it gave 4 to 6 eV, HSE06 missed 14 measured band gaps by 0.4 eV on average, nearly always too narrow, and 28 edges of absorption by as much, either way."}, "notes": ["Real 4f levels can lie within the gap, and absorb light below it.", "Coordinates of k are in the reciprocal axes of the conventional cell.", "The remaining notes are on the crystal's structure and ground state.", "Sm is calculated as trivalent, with its 4f electrons held in the core, so their moment and levels are left out. Its PAW file is pslibrary's, regenerated with an added f projector that was set by agreement with VASP.", "Sm's empty 4f level may really lie below the conduction band, and narrow the gap."], "values": {"band_gap_eV": 4.54, "gap_type": "direct", "valence_top_at": "Γ", "conduction_bottom_at": "Γ", "least_direct_gap_eV": 4.54}, "structure": {"cell": {"a": 12.274, "b": 5.624, "c": 8.914, "beta": 116.14}, "sites": [["Sm", "2a", 0, 0, 0], ["Sm", "4i", 0.2543, 0, 0.8734], ["Sm", "4i", 0.5003, 0, 0.2925], ["As", "4i", 0.2151, 0, 0.3927], ["O", "4i", 0.361, 0, 0.4009], ["O", "8j", 0.12, 0.2532, 0.9143], ["O", "8j", 0.1416, 0.2352, 0.2456], ["Cl", "2c", 0, 0, 0.5]], "relaxed_in": "r²SCAN", "starting_structure": "a guess, made by putting other elements into another crystal's structure, and relaxing or resizing it with learned potentials"}, "ground_state": {"method": "r²SCAN", "program": "our DFT code", "energy_above_hull_meV_per_atom": 0, "band_gap_eV": 3.69, "magnetic_order_without_4f_moments": "none"}, "notes_on_the_results": {"notes": ["The valence bands are as high at the zone-boundary point k = (0.5, 0.5, 0), to within 0.01 eV."]}, "run_times": {"this_property": ["Our DFT code, HSE06 single point with band energies (18 atoms, 30 k-points, bands at 5 k-points): 85 s on 16 vCPUs (AMD EPYC)."]}}